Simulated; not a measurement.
{"property": "how strain changes a hop's barrier", "host": "zinc-blende GaAs", "formula": "GaAs", "defect": "an interstitial Cu", "symbol": "Cu_i", "charges": [1], "method": "Plane-wave PAW DFT, as the runs below name it.", "no_result": "The saddle search stopped at step 3 on a point that it couldn't confirm as either a saddle or a minimum.", "run_times": ["r²SCAN relaxation and search for lower states of the perfect supercell, in the DFT code (256 atoms): 281 s on 32 vCPUs (AMD EPYC).", "r²SCAN relaxation and search for lower states, in the DFT code (257 atoms): 582 s on 32 vCPUs (AMD EPYC).", "r²SCAN relaxations and searches for lower states under strain of the perfect supercell, in the DFT code, 3 runs (256 atoms): 476 to 838 s each on 32 vCPUs (AMD EPYC).", "r²SCAN relaxations and searches for lower states under strain, in the DFT code (257 atoms): 3,115 s on 32 vCPUs (AMD EPYC).", "r²SCAN saddle search and search for lower states, in the DFT code, 2 runs: 636 to 807 s each on 32 vCPUs (AMD EPYC)."]}